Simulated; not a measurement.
{"series": "Mo clusters on β-Si₃N₄(0001) with 6.0 Si–H and 6.0 NH per nm²", "what_changes": "the number of atoms", "about": "These values are gathered from the members' own records, and the series may have further members that aren't given here. A pair of members is compared in the methods that have both. The methods disagree on it if two put it in opposite orders, each by more than any stated margin, and it's otherwise too close to tell if one is within that margin. Signs are counted likewise. A percentage is null where the mean size is within the margin. Agreement between methods doesn't show that they're right.", "quantities": [{"quantity": "energy per atom over the bulk metal, in eV", "methods_and_checks": ["Slab DFT in our DFT code, on the lowest flat and heaped clusters that a search with learned potentials and DFT found. Each semilocal method relaxed those, and any hybrid's or VASP's values are single points. A positive binding is a gain. One that breaks or much stretches a bond of the slab counts as reacted, and is used only where no other was found, or where most clusters react. A cluster is heaped if an atom sits on top of others, or stands over 1.2 Å above one and clearly further from the slab, so an upright one counts. Any other is called flat, and can be tilted, puckered or even three-dimensional. Either may be a saddle. This method missed our own marks against measurements. In r²SCAN+rVV10, dimers' binding on metals had a median error of 47% (0.09 eV; always guessing the measured median gives 34%), too strong in 6 of 14, with the right sign in 10 of 11 changes over 0.1 eV. Lone atoms' binding, nearly all on metals, had a median error of 26% (0.53 eV; always guessing the measured median gives 15%), too strong in 21 of 26, with the right sign in 48 of 62 changes over 0.1 eV. Whether the flat cluster of six is the lower gave the observed wetting in 50 of 59 pairs, and wrongly said 'wets' in 9 and 'does not wet' in 0, while guessing that metals alone are wetted gets 50. No nitride, silica or passivated face was among these. The search can miss a form's lowest cluster, and the slab, its mesh or a sheet's cell can be too small. A search of twice the effort from another seed, on 25 random pairs whose surface mostly stays intact, ended over 0.1 eV lower for 8 of 129 structures and as much higher for 1 (by at most 1.2 eV, or 11% of that one's binding against free atoms). It found 6 forms that the first hadn't, and missed 3. With a denser mesh (and a metal one layer thicker) or a wider sheet, the binding per atom of 12 clusters of four against free atoms moved by at most 0.09 eV (2%). Heaped less flat moved by at most 0.11 eV (10% of its mean size), but for one case whose new search missed the lowest heap, by 2.0 eV."], "members": [{"member": "2 atoms", "note": "The surface reacts, and a lower structure may well have been missed.", "r²SCAN+rVV10": 3.34, "PBEsol": 3.2, "rev-vdW-DF2": 3.19}, {"member": "3 atoms", "note": "The surface reacts, and a lower structure may well have been missed.", "r²SCAN+rVV10": 2.73, "PBEsol": 2.59, "rev-vdW-DF2": 2.65}], "agreement": {"margin": 0.04, "all methods": {"on_each_member's_sign": {"agree": 2, "disagree": 0}, "on_each_pair's_order": {"agree": 1, "disagree": 0}}, "PBEsol against r²SCAN+rVV10": {"on_each_member's_sign": {"agree": 2, "disagree": 0}, "on_each_pair's_order": {"agree": 1, "disagree": 0}, "mean_difference": -0.14, "mean_absolute_difference_as_percent_of_the_mean_size": 4.6, "mean_absolute_difference_in_changes_between_members_as_percent_of_their_mean_size": 0.0}, "rev-vdW-DF2 against r²SCAN+rVV10": {"on_each_member's_sign": {"agree": 2, "disagree": 0}, "on_each_pair's_order": {"agree": 1, "disagree": 0}, "mean_difference": -0.115, "mean_absolute_difference_as_percent_of_the_mean_size": 3.8, "mean_absolute_difference_in_changes_between_members_as_percent_of_their_mean_size": 11.5}}}]}